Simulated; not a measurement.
{"film": "amorphous In–Ga–Zn oxide (In:Ga:Zn = 4:2:3)", "defect": "one F in place of an O", "series": "F atoms in place of O in amorphous In–Ga–Zn oxide (In:Ga:Zn = 4:2:3), from site to site", "method": "Plane-wave PAW DFT in our DFT code, at the one k-point (¼, ¼, ¼) and at the film's own fixed lattice. r²SCAN found the structures, with the middle of a smooth cutoff at 330 eV in the searches and then at 540 eV. HSE06, DD-PBE0 and HISS are single points at those structures, at 510 eV. DD-PBE0 has 1/ε∞ = 0.267 of exact exchange, by the film's calculated ε∞, and HISS is a double range-separated hybrid. An even number of electrons was relaxed without spin, and then tested for a lower magnetic state in r²SCAN, but not in the hybrids. \"HSE06, relaxed\" is no single point, but has each structure converged again in HSE06. At each charge DFT relaxed starting structures about the site. Where a first round of those gave a form of the wanted sort, with an even number of electrons, a learned potential proposed more. The lowest form of that sort was taken, which needn't be the lowest in the cell. Where hops were searched, it then settled, step by step, into any lower minimum that it reaches with its charge kept, either over less than 0.2 eV or, if that minimum is no hop away, by a way no higher than its lowest hop. The film wasn't annealed about it. At +1 it's the ion F⁻ at the chosen O's site, or within 2.5 Å of it. At −1, r²SCAN searched for a form that traps two further electrons on metals, of which one lies within 4.2 Å of that site or of the ion. Where there is none, or the level (+1/−1) lies over the conduction edge, it's a shallow donor as far as this search shows, and any such trap is at most metastable. Its starts had the ion at or beside its site, so that form and level are for an ion that has had no time to diffuse away. Parting into a neutral vacancy and a distant ion is often lower, and is estimated apart, where both were calculated. That adds the vacancy's formation energy to that of the added ion that is its cell's lowest in r²SCAN, with no interaction or barrier. Charge 0 wasn't searched, since all three traps of one electron that we tested gave it to the band in a larger cell. A hop moves the defect by over 1.5 Å, or changes which anions are bonded to each other. It keeps its charge all the way, and in r²SCAN has a barrier back of at least 0.15 eV. Ways on which the charge leaves for a band weren't aimed at, and don't count. A move of under 2.5 Å counts only if the ion both loses a metal and gains one. Changing places with an O was hardly searched. A hop may only cross the void that it's in, and leaving that can take several times as much, so the lowest doesn't show how mobile it is. Its hops were aimed at places between the film's atoms. Most leave its own site vacant, though an O may move in. Those by way of a second vacancy, which may be far lower, weren't searched. A hop's barrier is r²SCAN's highest saddle over the start, with no zero-point energy or correction for images. Where it has several, those within 0.1 eV of that one were tested too, and some lower ones, as where its prefactor is large. Its rate adds the waiting time over any of them that lengthens the wait by a quarter or more in some method. An untested one may still be the slowest. A rate is along that one way, and counts no time in any minimum but the start. A hop's end may fall further. A single hop may be undone, so these aren't the activation energies of diffusion. Climbing-image nudged elastic bands (NEBs) ran towards the likeliest neighbouring minima. A saddle was sought at each hump, and any that converged was relaxed down both sides, until saddles, or NEBs with no hump, joined the two ends, or a few rounds had run. The lowest hops found are given, with each sort of end in turn. Rates are from harmonic transition-state theory with quantum modes and no thermal expansion, times Skodje and Truhlar's tunnelling factor for a parabolic barrier. A prefactor is one saddle's rate divided by exp(−barrier/kT), so it includes the zero-point energy, which the barrier leaves out. Every method's rate has r²SCAN's prefactor, in which any other mode within 15 cm⁻¹ of zero counts as 15. The modes are the whole cell's, at the lower cutoff. Structures and charges are r²SCAN's. A way that was still unjoined after a few rounds of NEBs was dropped, unless those put it under every joined hop, in which case more were run. In, Ga and Zn count as bonded to O, F or N within 2.65, 2.35 and 2.5 Å, and to Cl within 0.35 more. Two anions are bonded within 2.1 Å, or 2.3 with Cl. A metal's count of O leaves out an added O₂. Its bond to O is broken or made if it passes that length by 0.15 Å on both sides.", "film's_making": "The film is modelled by 6 cubic, periodic and stoichiometric cells of 168 atoms, with no surface and no hydrogen of their own. A learned potential cooled each from a melt, at 10 K/ps from 1,900 to 700 K, at no pressure. 2 more of this film's cells were dropped for beginning to crystallise. r²SCAN relaxed the cells to zero pressure, though a cube keeps a shear stress of about 1 GPa, and aged them: it put a vacancy (neutral, and +2) or a proton at each O, or a hydride beside each metal atom, relaxed, undid that and relaxed again, and kept any form that was over 0.04 eV lower with no O–O or metal–metal bond. A wider search can still find lower ones. A sputtered or ALD film isn't made so, and its structure may differ.", "known_errors": "At 14 sites of seven such defects in two compositions, r²SCAN's search was repeated with about twice the starts and paths. Two, of F and Cl in an O's place, found lower starts and hadn't ended. Of the others' 14 lowest barriers, eight stayed within 0.05 eV, and six fell, by 3 to 23%, so a lower hop is often missed. Converged again in cells four times as large, in r²SCAN at the lower cutoff, 13 barriers moved by 0.06 eV (root mean square; 4% of their mean), and one of them by about 20%. Another, which moves 26 atoms, didn't converge there. At the same structures, 94 r²SCAN barriers, none of them O₂'s, differed in VASP by 0.05 eV (root mean square; 4% of their mean), and the oxide ion's by 9%. Against the RPA at the same structures, 131 barriers of F, Cl, N₂ and the oxide ion differed by 8% in r²SCAN, 4% in HSE06, 5% in DD-PBE0 and 14% in HISS (root mean squares, over their mean of 1.3 eV). These defects' prefactors weren't tested, and nor was the harmonic approximation.", "lab_check": "We know of no measured barrier or rate that is surely this defect's, so these values are unchecked.", "cell": {"atoms": "In32 Ga16 Zn24 O96", "side_Å": 12.83, "film's_density_g/cm³": 6.04}, "site": "cell 1, site 120 (InGaZn), an O that was chosen at random, apart from its cell's others", "charges": [{"charge": "+1", "start": {"it_is": "a fluoride ion", "its_anions": [{"atom": "F", "its_metals_(and_how_many_O_each_has)": "Ga at 1.87 Å (3 O), Zn at 2.16 Å (3 O), In at 2.29 Å (4 O)", "Bader_charge_e": -0.79}]}, "search": "18 relaxations at neighbouring places, 15 NEBs and 14 saddles, some of which may be the same", "hops": [{"hop": "F moves to another place", "its_move_Å": 3.24, "its_metals": {"kept": "Zn", "lost": "InGa", "gained": "Zn2"}, "from_its_site_at_the_start_and_the_end_Å": [0.1, 3.2], "an_O_ends_within_1_Å_of_where_it_was": true, "saddles_on_the_way": 1, "film's_change": {"furthest_move": "F by 3.24 Å", "move_over_0.5_Å": "1 F, 4 O and 5 Zn", "bonds_broken": "1 In–O, 1 Ga–O and 4 Zn–O", "bonds_made": "3 In–O, 2 Ga–O and 1 Zn–O"}, "saddle": {"its_unstable_mode_moves_most": "F", "its_anions": [{"atom": "F", "its_metals_(and_how_many_O_each_has)": "Zn at 1.98 Å (3 O), In at 2.24 Å (5 O), In at 2.37 Å (5 O)", "Bader_charge_e": -0.8}], "atoms_within_3.5_Å_of_the_moving_F_xyz": "F 0.00 0.00 0.00; Zn -1.44 -0.65 1.19; In 2.18 -0.41 -0.30; In -0.80 -0.14 -2.23; O 1.17 0.66 -2.07; O -2.08 -1.54 -0.45; O 2.08 0.28 1.68; O -2.83 0.61 0.99; O -0.67 -1.84 2.39; In 0.50 2.62 -1.88; O -2.68 0.66 -1.83; O 2.05 -1.73 -1.95; Zn 1.64 2.23 1.83; In 1.55 -1.85 2.51", "imaginary_wavenumber_cm⁻¹": 78}, "end": {"it_is": "a fluoride ion", "its_anions": [{"atom": "F", "its_metals_(and_how_many_O_each_has)": "Zn at 1.99 Å (3 O), Zn at 2.18 Å (4 O), Zn at 2.37 Å (4 O)", "Bader_charge_e": -0.81}]}, "end_over_the_start_eV": {"r²SCAN": 0.54, "HSE06": 0.6, "DD-PBE0": 0.61, "HISS": 0.7, "HSE06, relaxed": 0.63}, "barrier_eV": {"r²SCAN": 1.17, "HSE06": 1.27, "DD-PBE0": 1.28, "HISS": 1.39, "HSE06, relaxed": 1.3}, "barrier's_range_across_methods": {"eV": 0.22, "percent_of_their_mean": 17}, "zero-point_change_eV": -0.04, "rates": {"100 °C": {"prefactor_THz": 93.0, "log10_of_the_rate_per_second": {"r²SCAN": -1.8, "HSE06": -3.2, "DD-PBE0": -3.3, "HISS": -4.7, "HSE06, relaxed": -3.5}, "range_in_decades": 2.9}, "250 °C": {"prefactor_THz": 85.0, "log10_of_the_rate_per_second": {"r²SCAN": 2.7, "HSE06": 1.7, "DD-PBE0": 1.6, "HISS": 0.6, "HSE06, relaxed": 1.5}, "range_in_decades": 2.1}, "400 °C": {"prefactor_THz": 83.0, "log10_of_the_rate_per_second": {"r²SCAN": 5.2, "HSE06": 4.4, "DD-PBE0": 4.3, "HISS": 3.5, "HSE06, relaxed": 4.2}, "range_in_decades": 1.6}}}], "barriers_of_the_other_hops_that_were_found,_in_r²SCAN_at_the_lower_cutoff_eV": [2.01, 2.93, 3.22, 3.47], "notes": ["r²SCAN's search also met a minimum 0.36 eV under the start, with the defect 3.0 Å away and 2 of the atoms moved by over 0.5 Å."]}], "note_on_the_runs": "A run of rough relaxations has up to four, with the time of all and the steps of the longest.", "run_times": ["rough r²SCAN relaxations of a search, in our DFT code, 5 runs (168 atoms): 618 to 2,464 s each on 4 vCPUs (AMD EPYC, Intel Xeon).", "rough r²SCAN bands, with their saddles and descents, in our DFT code, 15 runs (168 atoms): 588 to 3,691 s each on 4 vCPUs (AMD EPYC, AMD EPYC 9755, Intel Xeon).", "r²SCAN saddle search and single point, in our DFT code (168 atoms): 313 s on 8 vCPUs (AMD EPYC).", "single points in HSE06, DD-PBE0, HISS, with the search for lower states, in our DFT code, 2 runs (168 atoms): 38 to 71 s each on one H100.", "HSE06 saddle search and single point, in our DFT code (168 atoms): 27 s on one H100.", "r²SCAN relaxation and single point, in our DFT code (168 atoms): 238 s on 8 vCPUs (AMD EPYC).", "HSE06 relaxation and single point, in our DFT code (168 atoms): 24 s on one H100.", "the whole cell's rough r²SCAN force constants, by finite differences, in our DFT code, 2 runs (168 atoms): 200 to 249 s each on one H100."]}